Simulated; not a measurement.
{"series": "Ideal strengths of zinc-blende ZnSe", "what_changes": "the load", "about": "These values are gathered from the members' own records, and the series may have further members that aren't given here. A pair of members is compared in the methods that have both. The methods disagree on it if two put it in opposite orders, each by more than any stated margin, and it's otherwise too close to tell if one is within that margin. Signs are counted likewise. A percentage is null where the mean size is within the margin. Agreement between methods doesn't show that they're right.", "quantities": [{"quantity": "the peak stress, in GPa", "methods_and_checks": [{"for": ["tension along [1 0 0]", "tension along [1 1 0]", "tension along [1 1 1]"], "about": "The ideal strength is the first peak of the true stress against the engineering strain, along a path that keeps the cell's periodicity and the symmetry that the load leaves. It is an upper bound for a crystal with no defects, and real ones usually fail far below it. Each functional followed its own path in VASP 6.6.1 (a patched build), but any value of HSE06's is an estimate from a single point. On the cases calculated so far, the main method missed its check against published measurements, most of them taken from abstracts or at second hand: the limit in tension should be at least the strength of the best whiskers, nanowires and sheets, and was 2.4 times that at the median of 31 axes. But it was over 10% below in 5, mostly fcc metals along [1 1 0], whose measurements are themselves doubtful. Over all, the order was right in 84% of the pairs whose measurements differ by over 30%."}, {"for": ["shear on (1 1 1) along [-1 -1 2]", "shear on (1 1 1) along [1 -1 0]", "shear on (1 1 1) along [1 1 -2]"], "about": "The ideal strength is the first peak of the true stress against the engineering strain, along a path that keeps the cell's periodicity and the symmetry that the load leaves. It is an upper bound for a crystal with no defects, and real ones usually fail far below it. Each functional followed its own path in VASP 6.6.1 (a patched build), but any value of HSE06's is an estimate from a single point. On the cases calculated so far, the main method missed its check against published measurements, most of them taken from abstracts or at second hand: a crystal's lowest limit in shear differed from the stress at an indenter's first pop-in by 38% (1.9 GPa) at the median of 22 crystals, and was the higher in 12, and the order was right in 83% of the pairs whose measurements differ by over 30%."}], "members": [{"member": "tension along [1 0 0]", "note": "In r²SCAN the path becomes unstable at about 29.8% strain and 19.4 GPa, which is 79% of its highest stress, by a soft phonon at q = (0, 1, 0). Beyond that the crystal would leave this path. It may fail there, or turn into a less symmetric form that carries more, which wasn't followed.", "r2SCAN": 24.7, "PBEsol": 22.4, "RPBE": 18.8, "HSE06": 26.7}, {"member": "tension along [1 1 0]", "r2SCAN": 9.8, "PBEsol": 9.58, "RPBE": 7.83, "HSE06": 9.99}, {"member": "tension along [1 1 1]", "r2SCAN": 10.3, "PBEsol": 10.6, "RPBE": 6.75, "HSE06": 9.6}, {"member": "shear on (1 1 1) along [-1 -1 2]", "note": "In r²SCAN the path becomes unstable at about 28.8% strain and 7.86 GPa, which is 93% of its highest stress, by a long elastic wave that runs along about (-0.4, 0, 0.9) in x, y and z and moves the atoms along (0, 1, 0). Beyond that the crystal would leave this path. It may fail there, or turn into a less symmetric form that carries more, which wasn't followed.", "r2SCAN": 8.44, "PBEsol": 8.21, "RPBE": 6.43, "HSE06": 8.21}, {"member": "shear on (1 1 1) along [1 -1 0]", "r2SCAN": 5.12, "PBEsol": 4.65, "RPBE": 4.63, "HSE06": 5.16}, {"member": "shear on (1 1 1) along [1 1 -2]", "note": "The peak is far out, so a distortion that the path forbids may well set in much earlier.", "r2SCAN": 5.17, "PBEsol": 4.39, "RPBE": 4.5, "HSE06": 5.18}], "agreement": {"margin": 0.2, "all methods": {"on_each_member's_sign": {"agree": 6, "disagree": 0}, "on_each_pair's_order": {"agree": 13, "disagree": 1, "too_close_to_tell": 1}}, "PBEsol against r2SCAN": {"on_each_member's_sign": {"agree": 6, "disagree": 0}, "on_each_pair's_order": {"agree": 14, "disagree": 0, "too_close_to_tell": 1}, "mean_difference": -0.617, "mean_absolute_difference_as_percent_of_the_mean_size": 6.8, "mean_absolute_difference_in_changes_between_members_as_percent_of_their_mean_size": 13.0}, "RPBE against r2SCAN": {"on_each_member's_sign": {"agree": 6, "disagree": 0}, "on_each_pair's_order": {"agree": 13, "disagree": 1, "too_close_to_tell": 1}, "mean_difference": -2.43, "mean_absolute_difference_as_percent_of_the_mean_size": 23.0, "mean_absolute_difference_in_changes_between_members_as_percent_of_their_mean_size": 31.2}, "HSE06 against r2SCAN": {"on_each_member's_sign": {"agree": 6, "disagree": 0}, "on_each_pair's_order": {"agree": 13, "disagree": 1, "too_close_to_tell": 1}, "mean_difference": 0.218, "mean_absolute_difference_as_percent_of_the_mean_size": 5.0, "mean_absolute_difference_in_changes_between_members_as_percent_of_their_mean_size": 12.9}}}, {"quantity": "the strain at the peak, in per cent", "methods_and_checks": [{"for": ["tension along [1 0 0]", "tension along [1 1 0]", "tension along [1 1 1]"], "about": "The ideal strength is the first peak of the true stress against the engineering strain, along a path that keeps the cell's periodicity and the symmetry that the load leaves. It is an upper bound for a crystal with no defects, and real ones usually fail far below it. Each functional followed its own path in VASP 6.6.1 (a patched build), but any value of HSE06's is an estimate from a single point. On the cases calculated so far, the main method missed its check against published measurements, most of them taken from abstracts or at second hand: the limit in tension should be at least the strength of the best whiskers, nanowires and sheets, and was 2.4 times that at the median of 31 axes. But it was over 10% below in 5, mostly fcc metals along [1 1 0], whose measurements are themselves doubtful. Over all, the order was right in 84% of the pairs whose measurements differ by over 30%."}, {"for": ["shear on (1 1 1) along [-1 -1 2]", "shear on (1 1 1) along [1 -1 0]", "shear on (1 1 1) along [1 1 -2]"], "about": "The ideal strength is the first peak of the true stress against the engineering strain, along a path that keeps the cell's periodicity and the symmetry that the load leaves. It is an upper bound for a crystal with no defects, and real ones usually fail far below it. Each functional followed its own path in VASP 6.6.1 (a patched build), but any value of HSE06's is an estimate from a single point. On the cases calculated so far, the main method missed its check against published measurements, most of them taken from abstracts or at second hand: a crystal's lowest limit in shear differed from the stress at an indenter's first pop-in by 38% (1.9 GPa) at the median of 22 crystals, and was the higher in 12, and the order was right in 83% of the pairs whose measurements differ by over 30%."}], "members": [{"member": "tension along [1 0 0]", "note": "In r²SCAN the path becomes unstable at about 29.8% strain and 19.4 GPa, which is 79% of its highest stress, by a soft phonon at q = (0, 1, 0). Beyond that the crystal would leave this path. It may fail there, or turn into a less symmetric form that carries more, which wasn't followed.", "r2SCAN": 47.5, "PBEsol": 42.5, "RPBE": 47.5}, {"member": "tension along [1 1 0]", "r2SCAN": 27.5, "PBEsol": 25.0, "RPBE": 25.0}, {"member": "tension along [1 1 1]", "r2SCAN": 13.6, "PBEsol": 15.0, "RPBE": 11.2}, {"member": "shear on (1 1 1) along [-1 -1 2]", "note": "In r²SCAN the path becomes unstable at about 28.8% strain and 7.86 GPa, which is 93% of its highest stress, by a long elastic wave that runs along about (-0.4, 0, 0.9) in x, y and z and moves the atoms along (0, 1, 0). Beyond that the crystal would leave this path. It may fail there, or turn into a less symmetric form that carries more, which wasn't followed.", "r2SCAN": 33.8, "PBEsol": 35.0, "RPBE": 30.1}, {"member": "shear on (1 1 1) along [1 -1 0]", "r2SCAN": 38.5, "PBEsol": 38.5, "RPBE": 38.5}, {"member": "shear on (1 1 1) along [1 1 -2]", "note": "The peak is far out, so a distortion that the path forbids may well set in much earlier.", "r2SCAN": 56.0, "PBEsol": 49.0, "RPBE": 49.0}], "agreement": {"margin": 2.0, "all methods": {"on_each_member's_sign": {"agree": 6, "disagree": 0}, "on_each_pair's_order": {"agree": 14, "disagree": 0, "too_close_to_tell": 1}}, "PBEsol against r2SCAN": {"on_each_member's_sign": {"agree": 6, "disagree": 0}, "on_each_pair's_order": {"agree": 15, "disagree": 0}, "mean_difference": -1.98, "mean_absolute_difference_as_percent_of_the_mean_size": 7.9, "mean_absolute_difference_in_changes_between_members_as_percent_of_their_mean_size": 22.8}, "RPBE against r2SCAN": {"on_each_member's_sign": {"agree": 6, "disagree": 0}, "on_each_pair's_order": {"agree": 14, "disagree": 0, "too_close_to_tell": 1}, "mean_difference": -2.6, "mean_absolute_difference_as_percent_of_the_mean_size": 7.2, "mean_absolute_difference_in_changes_between_members_as_percent_of_their_mean_size": 16.7}}}]}